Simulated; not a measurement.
{"film": "amorphous InGaZnO₄ of low density (4.75 g/cm³)", "defect": "one H in an oxygen vacancy", "series": "Single H atoms in oxygen vacancies in amorphous InGaZnO₄ of low density (4.75 g/cm³), from site to site", "method": "Plane-wave PAW DFT in our DFT code, at the one k-point (¼, ¼, ¼) and at the film's own fixed lattice. r²SCAN found the structures, with the middle of a smooth cutoff at 330 eV in the searches and then at 540 eV. HSE06, DD-PBE0 and HISS are single points at those structures, at 510 eV. DD-PBE0 has 1/ε∞ = 0.337 of exact exchange, by the film's calculated ε∞, and HISS is a double range-separated hybrid. An even number of electrons was relaxed without spin, and then tested for a lower magnetic state in r²SCAN, but in the hybrids only at saddles with a narrow gap. \"HSE06, relaxed\" is no single point, but has each structure converged again in HSE06. At each charge DFT relaxed starting structures about the site, and for a full shell that stayed there a learned potential proposed more. The lowest form at the site was taken, which needn't be the lowest in the cell. Where hops were searched, it then settled, step by step, into any lower minimum that it reaches with its electrons kept, either over less than 0.2 eV or, if that minimum is no hop away, by a way no higher than its lowest hop. Values are for the settled form unless they say otherwise. Only forms with the H on metal were searched, and a hydroxyl beside trapped electrons may lie lower. Further electrons count as the defect's if a metal within 4.2 Å of the H has a good share of them, so their trap may be a new bond beside it. Some starts at −1 moved metals or an O by 1 to 3 Å to make room for one, and how fast such a form arises is unknown. The learned potential followed up only the first round of those starts, and only where that gave a new or lower form. A hop moves an O or H by over 1.5 Å to another site, or changes what an H is bonded to. It keeps any trapped electrons at every minimum and saddle on its way, and in r²SCAN has a barrier back of at least 0.15 eV. Its barrier is r²SCAN's highest saddle over the start, with no zero-point energy or correction for images. Where it has several, those within 0.1 eV of that one were tested too, and some lower ones, as where its prefactor is large. Its rate adds the waiting time over any of them that lengthens the wait by a quarter or more in some method. An untested one may still be the slowest. A rate is along that one way, and counts no time in any minimum but the start. A hop's end may fall further. A single hop may be undone, so these aren't the activation energies of diffusion. Climbing-image nudged elastic bands (NEBs) ran towards the likeliest neighbouring minima. A saddle was sought at each hump, and any that converged was relaxed down both sides, until saddles, or NEBs with no hump, joined the two ends, or a few rounds had run. The lowest hops found are given, with each sort of end in turn. Rates are from harmonic transition-state theory with quantum modes and no thermal expansion, times Skodje and Truhlar's tunnelling factor for a parabolic barrier. A prefactor is one saddle's rate divided by exp(−barrier/kT), so it includes the zero-point energy, which the barrier leaves out. Every method's rate has r²SCAN's prefactor, in which any other mode within 15 cm⁻¹ of zero counts as 15. The modes are the whole cell's, at the lower cutoff. Structures and charges are r²SCAN's. In, Ga and Zn count as bonded to O within 2.65, 2.35 and 2.5 Å, and to H within 2.45, 2.2 and 2.25. A bond to O is broken or made if it passes that by 0.15 Å on both sides. Coordinates are in Å from the O, the vacant site, the H or the middle of two H.", "film's_making": "The film is modelled by 8 cubic, periodic and stoichiometric cells of 168 atoms, with no surface and no hydrogen of their own. A learned potential cooled each from a melt, at 10 K/ps from 1,900 to 700 K, in a swollen box that it then released, which left it less dense, with wider voids. r²SCAN relaxed the cells to zero pressure, though a cube keeps a shear stress of about 1 GPa, and aged them: it put a vacancy (neutral, and +2) or a proton at each O, or a hydride beside each metal atom, relaxed, undid that and relaxed again, and kept any form that was over 0.04 eV lower with no O–O or metal–metal bond. A wider search can still find lower ones. A sputtered or ALD film isn't made so, and its structure may differ.", "known_errors": "At 34 sites r²SCAN's search was repeated with twice the effort and another seed. Of their 50 lowest barriers, 37 stayed within 0.05 eV. The rest moved by a median of 24%, and three several-fold, mostly as the defect began in another form. At the full cutoff and with opposite finite differences, 12 hops' r²SCAN prefactors moved by 0.08 of a decade (root mean square; 20%), but the harmonic approximation itself wasn't tested. Converged again in cells eight times as large, in r²SCAN at the lower cutoff, 61 barriers moved by 0.10 eV (root mean square; 12% of their mean), and most where the defect rearranges the film widely. Nine more had saddles whose filled level lay over r²SCAN's conduction edge or within 0.3 eV of it, and at least four of those ionised. Even with their electrons kept at the defect, the nine fell by 25% on average (17% in HSE06 at those structures), and two by over 75%. At the same structures, 31 r²SCAN barriers differed in VASP by 0.05 eV (root mean square; 6%). Against the RPA at the same structures, 36 barriers of defects with H were on average 12% lower in r²SCAN, and 7 to 8% in HSE06 and DD-PBE0, while HISS's scattered by 12%. For 24 of bare vacancies, the root mean square difference was 5% in HSE06 and DD-PBE0, 10% in r²SCAN and 14% in HISS.", "lab_check": "We found no measured barrier or rate that is known to be this defect's, so these values are unchecked. Models of films' anneals and transistors' drift that were built on like calculations have missed their tests against measurements.", "cell": {"atoms": "In24 Ga24 Zn24 O96", "side_Å": 13.98, "film's_density_g/cm³": 4.75}, "site": "cell 8, site 152 (In2Zn), an O that was chosen at random, apart from its cell's others", "charges": [{"charge": "+1", "start": {"vacant_O_site_in_the_perfect_film,_which_isn't_the_chosen_one": {"its_metals_(and_how_many_O_each_has)": "Ga at 1.85 Å (4 O), In at 2.09 Å (4 O), In at 2.17 Å (6 O)", "Bader_charge_e": -1.27, "electron's_potential_energy_over_the_mean_at_O_eV": -0.55}, "hydrogen_is": "H on metal", "hydrogen": [{"nearest_O_Å": 2.65, "its_metals": "Zn at 1.73 Å (3 O), In at 1.87 Å (3 O)", "Bader_charge_e": -0.39}]}, "search": "72 relaxations at neighbouring places, 36 NEBs and 42 saddles", "hops": [{"hop": "from H on metal to a hydroxyl", "saddles_on_the_way": 1, "H_moves_Å": [2.6], "film's_change": {"furthest_move": "In by 0.33 Å"}, "saddle": {"its_unstable_mode_moves_most": "H", "hydrogen": [{"nearest_O_Å": 1.484, "its_metals": "In at 1.89 Å (3 O), Zn at 2.03 Å (4 O)", "Bader_charge_e": -0.06}], "atoms_within_3.5_Å_of_the_moving_H_xyz": "H 0.00 0.00 0.00; O -0.75 0.53 1.17; In 0.87 0.26 -1.66; Zn -1.97 -0.31 -0.36; Zn -1.49 -1.06 2.22; O -1.02 0.51 -2.75; Ga -0.72 2.28 1.86; O 1.50 2.23 -1.57; O -1.05 -2.74 1.09; Ga 0.72 -3.15 1.26; O -3.15 -0.73 1.33", "imaginary_wavenumber_cm⁻¹": 987}, "end": {"hydrogen_is": "a hydroxyl", "hydrogen": [{"nearest_O_Å": 0.967, "next_O_Å": 3.02, "between_those_O_Å": 2.78, "nearest_O's_metals": "Ga at 1.96 Å (4 O), Zn at 2.23 Å (3 O), Zn at 2.28 Å (4 O)", "Bader_charge_e": 0.57}], "trapped_electrons": {"of_the_highest_filled_level": "In with 3 O has 25% (and gains 0.73 e), Zn with 3 O has 19% (and gains 0.30 e)", "closest_of_those_metals": "In–Zn at 2.69 Å, against 3.35 in the perfect film"}}, "end_over_the_start_eV": {"r²SCAN": -0.31, "HSE06": -0.34, "DD-PBE0": -0.27, "HISS": -0.2, "HSE06, relaxed": -0.35}, "barrier_eV": {"r²SCAN": 0.81, "HSE06": 0.85, "DD-PBE0": 0.96, "HISS": 1.1, "HSE06, relaxed": 0.85}, "barrier's_range_across_methods": {"eV": 0.29, "percent_of_their_mean": 31}, "repeats": [{"method": "Exact exchange with RPA correlation in our DFT code, on r²SCAN's orbitals, with a screening cutoff of 200 eV and at the same k-point and structures. The program warns of so coarse a mesh, but in one InGaZnO₄ cell a 2×2×2 one moved a level and two barriers by under 0.01 eV (about 1% of a barrier).", "barrier_eV": 0.9}], "zero-point_change_eV": -0.11, "rates": {"100 °C": {"prefactor_THz": 1600.0, "log10_of_the_rate_per_second": {"r²SCAN": 4.3, "HSE06": 3.7, "DD-PBE0": 2.2, "HISS": 0.4, "HSE06, relaxed": 3.7}, "range_in_decades": 3.9, "H's_rate_over_D's": 2.8}, "250 °C": {"prefactor_THz": 660.0, "log10_of_the_rate_per_second": {"r²SCAN": 7.0, "HSE06": 6.6, "DD-PBE0": 5.5, "HISS": 4.2, "HSE06, relaxed": 6.6}, "range_in_decades": 2.8, "H's_rate_over_D's": 2.0}, "400 °C": {"prefactor_THz": 450.0, "log10_of_the_rate_per_second": {"r²SCAN": 8.6, "HSE06": 8.3, "DD-PBE0": 7.4, "HISS": 6.4, "HSE06, relaxed": 8.3}, "range_in_decades": 2.1, "H's_rate_over_D's": 1.7}}}, {"hop": "from H on metal to a hydroxyl", "saddles_on_the_way": 1, "H_moves_Å": [2.64], "film's_change": {"furthest_move": "Zn by 0.70 Å", "move_over_0.5_Å": "1 Zn", "bonds_broken": "1 Zn–O", "bonds_made": "1 Zn–O"}, "saddle": {"its_unstable_mode_moves_most": "H", "hydrogen": [{"nearest_O_Å": 1.38, "next_O_Å": 2.72, "between_those_O_Å": 3.36, "nearest_O's_metals": "Ga at 1.88 Å (4 O), Zn at 1.99 Å (3 O), In at 2.48 Å (5 O)", "its_metals": "In at 1.99 Å (3 O), Zn at 2.19 Å (3 O)", "Bader_charge_e": 0.09}], "atoms_within_3.5_Å_of_the_moving_H_xyz": "H 0.00 0.00 0.00; O 0.78 -0.94 0.65; In -0.34 1.70 -0.98; Zn 2.16 0.08 -0.37; Ga -0.62 -1.65 1.68; O 1.68 1.25 -1.74; O -2.37 -1.21 1.47; O -1.93 2.19 1.24", "imaginary_wavenumber_cm⁻¹": 1195}, "end": {"hydrogen_is": "a hydroxyl", "hydrogen": [{"nearest_O_Å": 0.974, "next_O_Å": 2.69, "between_those_O_Å": 2.65, "nearest_O's_metals": "Ga at 2.02 Å (4 O), Zn at 2.13 Å (3 O), In at 2.50 Å (5 O)", "Bader_charge_e": 0.57}], "trapped_electrons": {"of_the_highest_filled_level": "In with 3 O has 29% (and gains 0.89 e), Zn with 3 O has 10% (and gains 0.11 e)", "closest_of_those_metals": "In–Zn at 2.62 Å, against 3.35 in the perfect film"}}, "end_over_the_start_eV": {"r²SCAN": 0.51, "HSE06": 0.5, "DD-PBE0": 0.58, "HISS": 0.66, "HSE06, relaxed": 0.5}, "barrier_eV": {"r²SCAN": 1.16, "HSE06": 1.29, "DD-PBE0": 1.47, "HISS": 1.64, "HSE06, relaxed": 1.28}, "barrier's_range_across_methods": {"eV": 0.48, "percent_of_their_mean": 35}, "zero-point_change_eV": -0.13, "rates": {"100 °C": {"prefactor_THz": 6200.0, "log10_of_the_rate_per_second": {"r²SCAN": 0.2, "HSE06": -1.6, "DD-PBE0": -4.1, "HISS": -6.3, "HSE06, relaxed": -1.5}, "range_in_decades": 6.5, "H's_rate_over_D's": 3.5}, "250 °C": {"prefactor_THz": 1800.0, "log10_of_the_rate_per_second": {"r²SCAN": 4.1, "HSE06": 2.8, "DD-PBE0": 1.1, "HISS": -0.5, "HSE06, relaxed": 2.9}, "range_in_decades": 4.6, "H's_rate_over_D's": 2.1}, "400 °C": {"prefactor_THz": 1100.0, "log10_of_the_rate_per_second": {"r²SCAN": 6.4, "HSE06": 5.4, "DD-PBE0": 4.0, "HISS": 2.8, "HSE06, relaxed": 5.5}, "range_in_decades": 3.6, "H's_rate_over_D's": 1.8}}, "notes": ["Its prefactor is unusually large, as the modes are much softer at the saddle. The harmonic rate may be too high."]}, {"hop": "H moves among the metals", "saddles_on_the_way": 3, "H_moves_Å": [3.29], "film's_change": {"furthest_move": "O by 1.02 Å", "move_over_0.5_Å": "3 O, 2 Zn and 1 In", "bonds_broken": "1 Ga–O", "bonds_made": "1 In–O and 2 Zn–O"}, "saddle": {"its_unstable_mode_moves_most": "O", "hydrogen": [{"nearest_O_Å": 2.685, "its_metals": "Ga at 1.62 Å (3 O), Zn at 1.86 Å (3 O)", "Bader_charge_e": -0.44}], "moving_O's_metals": "Ga at 1.86 Å (3 O), In at 1.97 Å (4 O)", "atoms_within_3.5_Å_of_the_moving_O_xyz": "O 0.00 0.00 0.00; Ga -0.97 -1.03 -1.21; In 1.55 -0.25 1.18; H -0.17 -2.44 -1.18; O -2.46 1.16 -0.76; O -0.63 -0.10 -2.79; In -2.52 1.36 1.28; Zn -1.37 1.77 -2.27; In 1.47 0.31 -2.82; O 1.59 1.10 2.73; O -2.76 -1.49 -1.21", "imaginary_wavenumber_cm⁻¹": 101}, "end": {"hydrogen_is": "H on metal", "hydrogen": [{"nearest_O_Å": 2.653, "its_metals": "Ga at 1.54 Å (3 O)", "Bader_charge_e": -0.35}]}, "end_over_the_start_eV": {"r²SCAN": 0.46, "HSE06": 0.57, "DD-PBE0": 0.63, "HISS": 0.66, "HSE06, relaxed": 0.56}, "barrier_eV": {"r²SCAN": 1.76, "HSE06": 1.91, "DD-PBE0": 2.06, "HISS": 2.15, "HSE06, relaxed": 1.91}, "barrier's_range_across_methods": {"eV": 0.4, "percent_of_their_mean": 20}, "zero-point_change_eV": -0.03, "rates": {"100 °C": {"prefactor_THz": 70.0, "log10_of_the_rate_per_second": {"r²SCAN": -9.9, "HSE06": -12.0, "DD-PBE0": -14.0, "HISS": -15.2, "HSE06, relaxed": -11.9}, "range_in_decades": 5.4, "H's_rate_over_D's": 0.9}, "250 °C": {"prefactor_THz": 68.0, "log10_of_the_rate_per_second": {"r²SCAN": -3.1, "HSE06": -4.6, "DD-PBE0": -6.0, "HISS": -6.9, "HSE06, relaxed": -4.6}, "range_in_decades": 3.8, "H's_rate_over_D's": 0.9}, "400 °C": {"prefactor_THz": 68.0, "log10_of_the_rate_per_second": {"r²SCAN": 0.7, "HSE06": -0.5, "DD-PBE0": -1.6, "HISS": -2.3, "HSE06, relaxed": -0.5}, "range_in_decades": 3.0, "H's_rate_over_D's": 1.0}}}]}], "note_on_the_runs": "A run of rough relaxations has up to four, with the time of all and the steps of the longest.", "run_times": ["rough r²SCAN relaxations of a search, in our DFT code, 18 runs (168 atoms): 341 to 796 s each on 8 vCPUs (AMD EPYC).", "rough r²SCAN bands, with their saddles and descents, in our DFT code, 36 runs (168 atoms): 184 to 4,113 s each on 8 vCPUs (AMD EPYC, Intel Xeon).", "r²SCAN saddle search and single point, in our DFT code, 3 runs (168 atoms): 320 to 371 s each on 8 vCPUs (AMD EPYC).", "single points in HSE06, DD-PBE0, HISS, with the search for lower states, in our DFT code, 6 runs (168 atoms): 42 to 52 s each on one H200.", "HSE06 saddle search and single point, in our DFT code, 3 runs (168 atoms): 44 to 49 s each on one H200.", "r²SCAN relaxation and single point, in our DFT code, 3 runs (168 atoms): 309 to 338 s each on 8 vCPUs (AMD EPYC).", "HSE06 relaxation and single point, in our DFT code, 3 runs (168 atoms): 22 to 36 s each on one H200.", "the whole cell's rough r²SCAN force constants, by finite differences, in our DFT code, 4 runs (168 atoms): 207 to 231 s each on one H200.", "single point with r²SCAN, then the RPA, in our DFT code, 2 runs (168 atoms): 142 to 146 s each on one H200."]}